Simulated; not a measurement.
{"property": "nucleation of a metal on a surface: a small cluster, flat against heaped", "metal": "Bi", "atoms": 3, "substrate": "θ-TaN(0001), with a full layer of NH in the places of the next N", "series": ["Bi clusters on θ-TaN(0001), with a full layer of NH in the places of the next N, by the number of atoms", "Clusters of 3 atoms on θ-TaN(0001), with a full layer of NH in the places of the next N, by the metal", "Clusters of 3 Bi atoms, by the substrate"], "slab": "The slab was cut from the bulk crystal, with 7 atomic layers, and Ta outermost on both sides before its top was covered. The lowest 3 are held at the bulk's places. Its cell has 108 atoms. θ-TaN has the structure of WC, and isn't the usual hexagonal phase, ε. Barrier films are mostly cubic or amorphous. The full, ordered layer is an idealised ending.", "method": "Plane-wave PAW DFT, with a dipole correction, a 3×3 k-mesh and 0.15 eV of Gaussian smearing, from which the energies are extrapolated to none. PBEsol (cutoff 510 eV) chose the structures. r²SCAN+rVV10 (510 eV) and RPBE (510 eV) relaxed those again wherever they give a value, with no wider search. All are on r²SCAN+rVV10's lattice. In the DFT code each final energy had a search for lower electronic states with collinear spins, which doesn't try every magnetic order. There is no spin–orbit, zero-point or thermal term, and no vibrations were calculated. The free atom is in each method's lowest state, which needn't be the real atom's.", "search": "The learned potentials PET-MAD-S v1.6.0 and PET-OMat-S v1.0.0 (with D3) and a third one relaxed 370 random, grown and altered starts, and any that split or came within 4.3 Å of its periodic image was dropped. PBEsol at 450 eV on a 2×2 k-mesh shifted off Γ began to relax 17 of their low structures, and went on with 8, of which 4 had the full settings. A potential also chose some of the relaxations' steps, but every structure here ends on DFT's own forces (at most 0.06 eV/Å, or 0.08 in the other relaxed methods).", "definitions": "A cluster is heaped if an atom sits on top of others, or stands over 1.2 Å above one and clearly further from the slab, so an upright one counts. Any other is called flat, and can be tilted, puckered or even three-dimensional. Either may be a saddle. One under which a bond of the slab has parted counts apart, as reacted. Reactions, alloying and defects weren't searched for. But for their difference, the energies are of the lower of flat and heaped, and a positive binding is a gain.", "known_errors": "This method missed our own marks against measurements. In r²SCAN+rVV10, dimers' binding on metals had a median error of 47% (0.09 eV; always guessing the measured median gives 34%), too strong in 6 of 14, with the right sign in 10 of 11 changes over 0.1 eV. Lone atoms' binding, nearly all on metals, had a median error of 26% (0.53 eV; always guessing the measured median gives 15%), too strong in 21 of 26, with the right sign in 48 of 62 changes over 0.1 eV. Whether the flat cluster of six is the lower gave the observed wetting in 50 of 59 pairs, and wrongly said 'wets' in 9 and 'does not wet' in 0, while guessing that metals alone are wetted gets 50. No nitride, silica or passivated face was among these. A search of twice the effort from another seed, on 25 random pairs of this sort, ended over 0.1 eV lower for 8 of 129 structures and as much higher for 1 (by at most 1.2 eV, or 11% of that one's binding against free atoms). It found 6 forms that the first hadn't, and missed 3. With a denser mesh (and a metal one layer thicker) or a wider sheet, the binding per atom of 12 clusters of four against free atoms moved by at most 0.09 eV (2%). Heaped less flat moved by at most 0.11 eV (10% of its mean size), but for one case whose new search missed the lowest heap, by 2.0 eV.", "doubts": ["Some of these results are doubtful; see the notes after them."], "energies_eV": {"heaped less flat, for the whole cluster (positive if flat is lower)": {"PBEsol": 0.21, "r²SCAN+rVV10": 0.24, "RPBE": 0.0}, "binding per atom, against lone adatoms": {"PBEsol": 1.24, "r²SCAN+rVV10": 1.32, "RPBE": 1.43}, "binding of the last atom, against a lone adatom": {"PBEsol": 1.91, "r²SCAN+rVV10": 2.03, "RPBE": 1.9}, "binding per atom, against free atoms": {"PBEsol": 2.03, "r²SCAN+rVV10": 1.75, "RPBE": 1.49}}, "agreement_on_the_sign": {"heaped less flat, for the whole cluster (positive if flat is lower)": "too close to tell, as a value is within 0.05 eV of zero", "binding per atom, against lone adatoms": "all 3 methods agree"}, "structures_in_PBEsol": {"surface_cell_ang": [[10.15, 0.0], [-5.07, 8.79]], "flat": {"shape": "planar", "raised_atoms": 0, "distances_between_neighbours_ang": [2.9, 2.9, 2.91], "each_atom's_nearest_in_the_slab_ang": ["H 2.90, H 2.91, H 2.91", "H 2.91, H 2.91, H 2.91", "H 2.90, H 2.91, H 2.92"], "heights_over_the_clean_slab's_highest_atom_but_H_ang": [3.39, 3.39, 3.39], "largest_move_of_a_slab_atom_but_H_ang": 0.01, "bader_charge_e": -0.07, "atoms'_Hirshfeld_moments_muB": [0.3, 0.2, 0.3], "moment_of_the_cell_muB": 0.3, "work_function_eV": 3.85, "binding_within_the_cluster_lifted_off_and_frozen_eV": 5.49, "binding_of_that_frozen_cluster_to_the_slab_eV": 0.6, "distance_to_its_periodic_image_ang": 7.8, "atoms_from_its_middle_ang": ["Bi -0.83 1.46 0.00", "Bi 1.67 -0.01 0.00", "Bi -0.84 -1.45 0.00"], "nearest_slab_atoms_ang": ["H -1.66 2.90 -2.37", "H -1.66 -2.90 -2.37", "H -1.68 0.00 -2.37", "H 0.85 -1.47 -2.37", "H 0.85 1.47 -2.37", "H 3.37 0.00 -2.37"]}, "heaped": {"shape": "planar", "raised_atoms": 1, "distances_between_neighbours_ang": [2.88, 2.88, 2.95], "each_atom's_nearest_in_the_slab_ang": ["H 2.86, H 2.93, H 2.94", "H 2.85, H 2.93, H 2.94", "H 4.88"], "heights_over_the_clean_slab's_highest_atom_but_H_ang": [3.39, 3.39, 5.85], "largest_move_of_a_slab_atom_but_H_ang": 0.01, "bader_charge_e": -0.13, "atoms'_Hirshfeld_moments_muB": [-0.4, -0.4, -0.2], "moment_of_the_cell_muB": -0.9, "work_function_eV": 3.83, "binding_within_the_cluster_lifted_off_and_frozen_eV": 5.53, "binding_of_that_frozen_cluster_to_the_slab_eV": 0.35, "distance_to_its_periodic_image_ang": 7.7, "atoms_from_its_middle_ang": ["Bi -0.07 -1.47 -0.82", "Bi -0.09 1.47 -0.82", "Bi 0.16 0.00 1.64"], "nearest_slab_atoms_ang": ["H -1.68 1.45 -3.19", "H -1.68 -1.45 -3.19", "H 0.88 -2.91 -3.19", "H 0.88 2.91 -3.19", "H 0.85 0.00 -3.19"]}}, "lone_adatom": {"binding_against_the_free_atom_eV": {"PBEsol": 0.79, "r²SCAN+rVV10": 0.43, "RPBE": 0.06}, "in_PBEsol": {"each_atom's_nearest_in_the_slab_ang": ["N 2.27, N 2.27, H 2.58, H 2.58"], "heights_over_the_clean_slab's_highest_atom_but_H_ang": [1.88], "largest_move_of_a_slab_atom_but_H_ang": 0.17, "bader_charge_e": 0.59, "atoms'_Hirshfeld_moments_muB": [0.0], "moment_of_the_cell_muB": 0.0, "work_function_eV": 2.93}, "note": "It was searched both with and without a starting spin. RPBE took the other search's structure, which is lower there."}, "free_atom's_unpaired_electrons": {"PBEsol": 3.0, "r²SCAN+rVV10": 3.0, "RPBE": 3.0}, "clean_slab_in_PBEsol": {"work_function_eV": 2.85}, "other_runs": "Those of the lone adatom, the clean slab and the other references are in this pair's record of two atoms, and each smaller cluster's in its own.", "notes_on_the_results": {"doubts": ["The lone adatom is only metastable. A separate search found one that stretches or opens a bond of the surface, and is more strongly bound by 0.33 eV in r²SCAN+rVV10 (43% of its binding) and 0.13 eV in RPBE (68% of its binding).", "The program questioned the state or energy of the lone adatom in r²SCAN+rVV10 (lower_energy_magnetic_state), the flat cluster of 2 in r²SCAN+rVV10 (lower_energy_magnetic_state), the heaped cluster of 2 in r²SCAN+rVV10 (lower_energy_magnetic_state), the heaped cluster in r²SCAN+rVV10 (lower_energy_magnetic_state) and the clean slab in r²SCAN+rVV10 (lower_energy_magnetic_state).", "The clean slab is magnetic in r²SCAN+rVV10, which may be an artefact, and the energies there include whatever of that magnetism the metal quenches."]}, "run_times": ["relaxations with a learned potential, and not DFT, 4 runs (111 atoms): 1 to 15 s each on one shared H100.", "search for a cluster's structures on the learned potential PET-MAD-S v1.6.0 (111 atoms): 576 s on 8 vCPUs (AMD EPYC).", "search for a cluster's structures on the learned potential PET-OMat-S v1.0.0 (111 atoms): 441 s on 8 vCPUs (AMD EPYC).", "PBEsol points of a first look at a cluster, in the DFT code, 6 runs (111 atoms): 118 to 320 s each on 8 vCPUs (AMD EPYC, AMD EPYC 9755, Intel Xeon).", "PBEsol points of a first look at a cluster (first steps chosen on PET-OMat-S v1.0.0, corrected to them), in the DFT code, 6 runs (111 atoms): 110 to 378 s each on 8 vCPUs (AMD EPYC, AMD EPYC 9755, Intel Xeon).", "PBEsol points of a first look at a cluster (first steps chosen on PET-MAD-S v1.6.0, corrected to them), in the DFT code, 5 runs (111 atoms): 117 to 163 s each on 8 vCPUs (AMD EPYC, AMD EPYC 9755).", "PBEsol points that relax a cluster, in the DFT code (111 atoms): 419 s on 8 vCPUs (Intel Xeon).", "PBEsol points that relax a cluster, with the search for lower states, in the DFT code, 5 runs (111 atoms): 510 to 1,621 s each on 32 vCPUs (AMD EPYC, Intel Xeon).", "r²SCAN+rVV10 points that relax a cluster, with the search for lower states, in the DFT code, 2 runs (111 atoms): 2,109 to 3,510 s each on 32 vCPUs (AMD EPYC, Intel Xeon).", "RPBE points that relax a cluster, with the search for lower states, in the DFT code, 2 runs (111 atoms): 1,530 to 2,906 s each on 32 vCPUs (Intel Xeon).", "PBEsol single points of a cluster lifted off its slab, with the search for lower states, in the DFT code, 2 runs (3 atoms): 47 to 61 s each on 8 vCPUs (Intel Xeon)."]}